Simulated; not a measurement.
{"formula": "Mg(IO3)Cl", "space_group": "Cmce", "property": "Bader charges", "method": {"name": "r²SCAN+rVV10, with Bader's analysis of the density", "program": "our DFT code", "known_error": "In our tests on over 100 crystals, our DFT code's and VASP's mean charges of an element differed by 0.01 e in the median, and by about 0.3 e at most, in perchlorates, where our DFT code's match a calculation with all the electrons."}, "notes": ["Sites are numbered by element in the order of the structure's list, and are given only where an element's atoms differ by 0.05 e or more.", "A Bader charge is not an oxidation state: in a salt it's usually smaller, and in an alloy it also counts how the atoms share the space.", "Our own script averages the atoms' charges, and gives any maximum of the density on a bond between two like atoms of a non-metal or metalloid to those atoms.", "The values leave out spin–orbit coupling.", "The remaining notes are on the crystal's structure and ground state.", "The gap in r²SCAN+rVV10 is typically 20 to 30% too narrow, by our tests."], "structure": {"cell": {"a": 6.961, "b": 15.548, "c": 6.742}, "sites": [["Mg", "8e", 0.25, 0.0982, 0.25], ["I", "8f", 0, 0.0975, 0.73], ["Cl", "8f", 0, 0.2083, 0.1805], ["O", "8f", 0, 0.0193, 0.2216], ["O", "16g", 0.1994, 0.0962, 0.553]], "relaxed_in": "r²SCAN+rVV10", "starting_structure": "a guess, made by putting other elements into another crystal's structure, and relaxing or resizing it with learned potentials"}, "values": {"mean_charges_e": {"Mg": 1.77, "I": 2.74, "Cl": -0.79, "O": -1.24}, "charges_of_unlike_sites_e": {"O1": -1.28, "O2": -1.22}, "mean_basin_volumes_Å3": {"Mg": 5.0, "I": 14.9, "Cl": 29.0, "O": 14.1}}, "ground_state": {"method": "r²SCAN+rVV10", "program": "our DFT code", "energy_above_hull_meV_per_atom": 0, "magnetic_order": "none"}, "run_times": {"this_property": ["Our DFT code, r²SCAN+rVV10 single point with Bader charges (24 atoms, 120 k-points): 21 s on 16 vCPUs (Intel Xeon)."]}}